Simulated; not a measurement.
{"formula": "ZrCu3Zn9", "space_group": "C2/m", "property": "Bader charges", "method": {"name": "r²SCAN, with Bader's analysis of the density", "program": "our DFT code", "known_error": "In our tests on over 100 crystals, our DFT code's and VASP's mean charges of an element differed by 0.01 e in the median, and by about 0.3 e at most, in perchlorates, where our DFT code's match a calculation with all the electrons."}, "notes": ["Sites are numbered by element in the order of the structure's list, and are given only where an element's atoms differ by 0.05 e or more.", "A Bader charge is not an oxidation state: in a salt it's usually smaller, and in an alloy it also counts how the atoms share the space.", "Our own script averages the atoms' charges, and gives any maximum of the density on a bond between two like atoms of a non-metal or metalloid to those atoms.", "Electrons between the atoms, as in an electride, count as an atom's unless the density has a maximum there."], "structure": {"cell": {"a": 4.887, "b": 12.143, "c": 6.554, "beta": 111.79}, "sites": [["Zr", "2a", 0, 0, 0], ["Cu", "2d", 0, 0.5, 0.5], ["Cu", "4e", 0.25, 0.25, 0], ["Zn", "2c", 0, 0, 0.5], ["Zn", "8j", 0.103, 0.392, 0.2121], ["Zn", "8j", 0.177, 0.1754, 0.3433]], "relaxed_in": "r²SCAN", "starting_structure": "a guess, made by putting other elements into another crystal's structure, and relaxing or resizing it with learned potentials"}, "values": {"mean_charges_e": {"Zr": 1.5, "Cu": -0.32, "Zn": -0.06}, "charges_of_unlike_sites_e": {"Cu1": -0.35, "Cu2": -0.3, "Zn1": -0.1, "Zn2": -0.11, "Zn3": 0.0}, "mean_basin_volumes_Å3": {"Zr": 15.8, "Cu": 13.0, "Zn": 14.0}}, "ground_state": {"method": "r²SCAN", "program": "our DFT code", "energy_above_hull_meV_per_atom": 0, "magnetic_order": "none"}, "run_times": {"this_property": ["Our DFT code, r²SCAN single point with Bader charges (13 atoms, 560 k-points): 29 s on 16 vCPUs (AMD EPYC)."]}}